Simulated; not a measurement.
{"subject": "Diffusion of Cl in place of Si, with one Si vacancy, along the (211) twin boundary of MoSi2 (C11b)", "series": ["Vacancies, alone or with a guest, diffusing along the (211) twin boundary of MoSi2 (C11b), in which the moving element changes", "Diffusion of Cl in place of Si, with one Si vacancy, along grain boundaries of MoSi2 (C11b), in which the boundary changes"], "method": "Plane-wave PAW r²SCAN, at a cutoff of 450 eV, with no spin–orbit coupling, zero-point energy, tunnelling or entropy. The periodic cell has 162 sites and one defect, 8.4 Å from its images. Its size is fixed, as are the atoms at its second boundary, 12.9 Å away. The perfect crystal's cell has 81 sites, and meshes that are about as dense. The perfect crystal's lowest form was also relaxed in r²SCAN in a cell of 432 sites. That changes its lowest energy by -0.29 eV in r²SCAN, -0.27 eV in PBEsol and -0.32 eV in RPBE, and the segregation energies count from there. The perfect crystal's barriers are still the smaller cell's. A learned potential proposed the defect's forms and the hops between them, some of several atoms at once, within about 4.5 Å of the boundary. An optimiser of ours then relaxed on r²SCAN's forces the forms that might be lowest, and the forms and saddles of the lowest routes, aiming at 0.03 eV/Å, on 4 k-points and with a Gaussian smearing of 0.25 eV. Those runs had no spin. It passed by those of the host's hops that the potential, corrected by the case's DFT results, put about 0.3 eV or more under their route's top. Hops in which atoms pass from site to site in a ring round the cell, or that take an antisite about half its width from the rest of the defect, were left out. Each relaxed hop was traced from end to end, in steps that move no atom by more than about 1 Å, so a short one may have no points but its ends and its top. No frequencies were calculated. Each energy is a single point on 27 k-points, with a search for lower electronic states, extrapolated from a smearing of 0.15 eV. There the program solves a few k-points and interpolates to the rest, and the search's trials take a coarser mesh. The other methods are such single points on r²SCAN's deciding structures, on 27 k-points, scaled to their own volume of MoSi2: PBEsol (390 eV, lengths × 0.9978) and RPBE (390 eV, lengths × 1.0101). Lengths, charges and moments are r²SCAN's. A route is a chain of hops that carries Cl on without end, at least partly along the named direction, and its migration barrier is its highest point over that defect's lowest form. A guest and its vacancy or extra atom travel together, within about half the cell's width, so routes on which they part are left out. Of the host's atoms only Si was sent from site to site, so forms and routes with antisites weren't sought, though any that turned up count. They could raise or lower the barrier. Each migration barrier counts from the lowest state in its own cell, so where the boundary binds the mover it can have a higher one than the crystal and still carry more.", "known_errors": "In random cases without a gap, a second search, twice as hard and on another potential, changed the easiest direction's value by 0.03 eV on average (2% of the mean value), and by over 0.1 eV in 4 of 32, and the other direction's by 0.02 eV on average (1% of the mean value), and by over 0.1 eV in 3 of 32. In tests, mostly of metals' grain boundaries, a new search in a cell of about twice the area changed the easiest direction's value by 0.15 eV on average (8% of the mean value), and by over 0.1 eV in 7 of 12, and the other direction's by 0.13 eV on average (6% of the mean value), and by over 0.1 eV in 3 of 11. One ordered boundary or interface at 0 K isn't a real one, which is more disordered and has many routes. In MoSi2 and WSi2 a defect's energy can converge slowly with the cell's size. So a weak binding's sign may differ at a lower coverage. ", "lab_check": "Too few measurements could be compared to pass or fail our migration barriers in conducting compounds. The mean error of r²SCAN was 1.56 eV for 3 loosely measured activation energies of guests in films of TiN (205% of their size, with all of ours too high). Such measurements disagree widely, and a film may have open gaps between its grains.", "clean_boundary": {"method": "r²SCAN", "crystal": "C11b", "disorientation_deg": 42.11, "energy_J_m2": 1.551, "excess_volume_A": 0.22, "work_of_separation_J_m2": 3.24, "roomiest_hole_radius_A": 2.23, "roomiest_hole_radius_in_the_bulk_A": 1.73, "repeat_in_coincidence_cells": 1, "found_by": "A search of 886 trials on interatomic potentials, ranked by the learned PET-MAD, varied the grains' slide, the boundary's number of atoms and its repeat, at the crystal's composition. r²SCAN relaxed the lowest candidates, and this is the lowest of those that ended soundly, or the simplest that ties with it."}, "in_the_perfect_crystal": [{"defect": "Cl in place of Si, with one Si vacancy", "searched": {"PET-MAD": {"starts": 42, "forms": 12, "paths": 19}, "r²SCAN": {"forms": 3, "paths": 2}}, "forms": [{"form": "A", "Cl": {"neighbours_A": {"Mo": [2.43, 2.43, 2.43, 2.43]}, "next_atom_beyond_those_A": 3.02, "Voronoi_volume_A3": 16.5, "from_the_nearest_Si_site_A": 0.59, "Bader_charge_e": -0.71}, "emptiest_Si_site_before_it_was_emptied": {"neighbours_A": {"Si": [2.58, 2.63, 2.63, 2.63, 2.63, 3.2, 3.2, 3.2, 3.2], "Mo": [2.6, 2.6, 2.6, 2.6, 2.62]}, "next_atom_beyond_those_A": 4.11, "Voronoi_volume_A3": 13.4}, "nearest_atom_to_that_site_now_A": 1.98, "Cl_to_that_A": 1.98, "over_the_lowest_form_eV": {"r²SCAN": 0.0}}, {"form": "B", "Cl": {"neighbours_A": {"Mo": [2.41, 2.49, 2.68, 2.69, 3.11], "Si": [2.66, 2.67, 2.84, 2.93, 3.0, 3.0]}, "next_atom_beyond_those_A": 3.44, "Voronoi_volume_A3": 16.1, "from_the_nearest_Si_site_A": 0.42, "Bader_charge_e": -0.68}, "emptiest_Si_site_before_it_was_emptied": {"neighbours_A": {"Si": [2.58, 2.63, 2.63, 2.63, 2.63, 3.2, 3.2, 3.2, 3.2], "Mo": [2.6, 2.6, 2.6, 2.6, 2.62]}, "next_atom_beyond_those_A": 4.11, "Voronoi_volume_A3": 13.4}, "nearest_atom_to_that_site_now_A": 2.21, "Cl_to_that_A": 2.21, "over_the_lowest_form_eV": {"r²SCAN": 0.45}}, {"form": "C", "Cl": {"neighbours_A": {"Mo": [2.54, 2.54, 2.56, 2.56, 2.69], "Si": [2.64, 2.74, 2.74, 2.8, 2.8]}, "next_atom_beyond_those_A": 3.23, "Voronoi_volume_A3": 14.2, "from_the_nearest_Si_site_A": 0.08, "Bader_charge_e": -0.72}, "emptiest_Si_site_before_it_was_emptied": {"neighbours_A": {"Si": [2.58, 2.63, 2.63, 2.63, 2.63, 3.2, 3.2, 3.2, 3.2], "Mo": [2.6, 2.6, 2.6, 2.6, 2.62]}, "next_atom_beyond_those_A": 4.11, "Voronoi_volume_A3": 13.4}, "nearest_atom_to_that_site_now_A": 2.45, "Cl_to_that_A": 3.15, "over_the_lowest_form_eV": {"r²SCAN": 0.92}}], "main_hops": [{"hop": 1, "between_forms": ["B", "B"], "atoms_that_move_A": [["Cl", 1.8]], "Cl_at_the_top": {"neighbours_A": {"Mo": [2.32, 2.32], "Si": [2.71, 2.72, 2.73, 2.73]}, "next_atom_beyond_those_A": 3.25, "Voronoi_volume_A3": 17.3, "Bader_charge_e": -0.69}, "top_over_its_two_ends_eV": {"r²SCAN": [0.76, 0.76]}, "top_over_the_lowest_form_eV": {"r²SCAN": 1.21}}, {"hop": 2, "between_forms": ["B", "C"], "atoms_that_move_A": [["Si", 2.57]], "Si_at_the_top": {"neighbours_A": {"Si": [2.33, 2.4], "Mo": [2.37, 2.44, 2.67], "Cl": [2.88]}, "next_atom_beyond_those_A": 3.09, "Voronoi_volume_A3": 16.4, "Bader_charge_e": 0.0}, "top_over_its_two_ends_eV": {"r²SCAN": [1.07, 0.61]}, "top_over_the_lowest_form_eV": {"r²SCAN": 1.52}}], "lowest_route_in_any_direction": {"hops_in_a_repeat": 10, "repeat_A": 4.53, "highest_hop": 2, "migration_barrier_eV": {"r²SCAN": 1.52, "PBEsol": 1.41, "RPBE": 1.37}}}], "at_the_boundary": [{"defect": "Cl in place of Si, with one Si vacancy", "searched": {"PET-MAD": {"starts": 169, "forms": 139, "paths": 247}, "r²SCAN": {"forms": 23, "paths": 9, "further_tops_looked_at": 12}}, "forms": [{"form": "A", "Cl": {"height_A": 0.16, "neighbours_A": {"Si": [2.2], "Mo": [2.39, 2.5, 2.56]}, "next_atom_beyond_those_A": 3.16, "Voronoi_volume_A3": 18.4, "from_the_nearest_Si_site_A": 1.02, "Bader_charge_e": -0.83}, "emptiest_Si_site_before_it_was_emptied": {"height_A": 1.23, "neighbours_A": {"Si": [2.45, 2.5, 2.61, 2.68, 2.73], "Mo": [2.47, 2.61, 2.61, 2.67]}, "next_atom_beyond_those_A": 3.04, "Voronoi_volume_A3": 13.9}, "nearest_atom_to_that_site_now_A": 1.76, "Cl_to_that_A": 1.76, "over_the_lowest_form_eV": {"r²SCAN": 0.0}}, {"form": "B", "Cl": {"height_A": 0.04, "neighbours_A": {"Si": [2.22], "Mo": [2.42, 2.48, 2.59]}, "next_atom_beyond_those_A": 3.32, "Voronoi_volume_A3": 19.1, "from_the_nearest_Si_site_A": 1.24, "Bader_charge_e": -0.81}, "emptiest_Si_site_before_it_was_emptied": {"height_A": 1.23, "neighbours_A": {"Si": [2.45, 2.5, 2.61, 2.68, 2.73], "Mo": [2.47, 2.61, 2.61, 2.67]}, "next_atom_beyond_those_A": 3.04, "Voronoi_volume_A3": 13.9}, "nearest_atom_to_that_site_now_A": 1.67, "Cl_to_that_A": 1.67, "host_atoms_well_off_their_sites": 2, "over_the_lowest_form_eV": {"r²SCAN": 0.02}}, {"form": "C", "Cl": {"height_A": 0.45, "neighbours_A": {"Mo": [2.38, 2.55, 2.71, 2.71], "Si": [2.53, 2.96, 3.06]}, "next_atom_beyond_those_A": 3.32, "Voronoi_volume_A3": 18.1, "from_the_nearest_Si_site_A": 0.84, "Bader_charge_e": -0.71}, "emptiest_Si_site_before_it_was_emptied": {"height_A": 1.23, "neighbours_A": {"Si": [2.45, 2.5, 2.61, 2.68, 2.73], "Mo": [2.47, 2.61, 2.61, 2.67]}, "next_atom_beyond_those_A": 3.04, "Voronoi_volume_A3": 13.9}, "nearest_atom_to_that_site_now_A": 1.9, "Cl_to_that_A": 1.9, "over_the_lowest_form_eV": {"r²SCAN": 0.61}}, {"form": "D", "Cl": {"height_A": 0.95, "neighbours_A": {"Mo": [2.48, 2.54, 2.62, 2.85], "Si": [2.77, 2.85, 2.9, 2.91]}, "next_atom_beyond_those_A": 3.17, "Voronoi_volume_A3": 18.0, "from_the_nearest_Si_site_A": 0.35, "Bader_charge_e": -0.68}, "emptiest_Si_site_before_it_was_emptied": {"height_A": 1.23, "neighbours_A": {"Si": [2.45, 2.5, 2.61, 2.68, 2.73], "Mo": [2.47, 2.61, 2.61, 2.67]}, "next_atom_beyond_those_A": 3.04, "Voronoi_volume_A3": 13.9}, "nearest_atom_to_that_site_now_A": 2.18, "Cl_to_that_A": 2.18, "over_the_lowest_form_eV": {"r²SCAN": 0.66}}, {"form": "E", "Cl": {"height_A": 0.04, "neighbours_A": {"Mo": [2.39, 2.46, 2.8, 2.91], "Si": [2.66, 2.67, 2.81, 2.84, 2.86]}, "next_atom_beyond_those_A": 3.29, "Voronoi_volume_A3": 15.9, "from_the_nearest_Si_site_A": 0.25, "Bader_charge_e": -0.66}, "emptiest_Si_site_before_it_was_emptied": {"height_A": 2.45, "neighbours_A": {"Si": [2.57, 2.59, 2.65, 2.66, 2.77, 3.07, 3.18, 3.2, 3.22], "Mo": [2.58, 2.61, 2.62, 2.62, 2.74]}, "next_atom_beyond_those_A": 4.1, "Voronoi_volume_A3": 13.9}, "nearest_atom_to_that_site_now_A": 2.44, "Cl_to_that_A": 4.96, "over_the_lowest_form_eV": {"r²SCAN": 1.89}}], "main_hops": [{"hop": 1, "between_forms": ["C", "D"], "atoms_that_move_A": [["Si", 2.71], ["Cl", 1.63]], "Cl_at_the_top": {"height_A": 1.11, "neighbours_A": {"Si": [2.19, 2.7, 2.83], "Mo": [2.51, 2.62, 2.66, 2.74]}, "next_atom_beyond_those_A": 2.95, "Voronoi_volume_A3": 15.8, "Bader_charge_e": -0.87}, "top_over_its_two_ends_eV": {"r²SCAN": [1.58, 1.53]}, "top_over_the_lowest_form_eV": {"r²SCAN": 2.19}}, {"hop": 2, "between_forms": ["A", "E"], "atoms_that_move_A": [["Si", 2.44], ["Si", 2.44], ["Cl", 0.82]], "Cl_at_the_top": {"height_A": 0.03, "neighbours_A": {"Mo": [2.44, 2.56, 2.69, 2.8], "Si": [2.66, 2.75, 2.8, 2.85, 2.93]}, "next_atom_beyond_those_A": 3.17, "Voronoi_volume_A3": 15.9, "Bader_charge_e": -0.65}, "top_over_its_two_ends_eV": {"r²SCAN": [2.67, 0.79]}, "top_over_the_lowest_form_eV": {"r²SCAN": 2.67}}], "lowest_route_along_[1-20]": {"hops_in_a_repeat": 6, "repeat_A": {"[1-20]": 2.15, "[21-5]": 3.97}, "highest_hop": 2, "migration_barrier_eV": {"r²SCAN": 2.67, "PBEsol": 2.23, "RPBE": 2.21}}, "lowest_route_along_[21-5]": {"hops_in_a_repeat": 6, "repeat_A": {"[1-20]": 2.15, "[21-5]": 3.97}, "highest_hop": 2, "migration_barrier_eV": {"r²SCAN": 2.67, "PBEsol": 2.23, "RPBE": 2.21}}}], "result": {"in the perfect crystal": {"migration_barrier_eV": {"r²SCAN": 1.52, "PBEsol": 1.41, "RPBE": 1.37}}, "along [1-20]": {"migration_barrier_eV": {"r²SCAN": 2.67, "PBEsol": 2.23, "RPBE": 2.21}}, "along [21-5]": {"migration_barrier_eV": {"r²SCAN": 2.67, "PBEsol": 2.23, "RPBE": 2.21}}, "segregation_energy_eV_negative_if_bound": {"r²SCAN": -2.11, "PBEsol": -1.83, "RPBE": -1.81}, "easiest_direction_less_the_perfect_crystal_eV": {"r²SCAN": 1.15, "PBEsol": 0.83, "RPBE": 0.84}, "agreement": "The methods agree on the sign. In r²SCAN, PBEsol and RPBE the migration barrier is higher along the boundary. They span 0.32 eV, or 28% of the largest.", "log10_rates": {"about": "The common logarithm of (kT/h) exp(−E/kT), per second, with that migration barrier as E. The prefactor is assumed, and entropies and correlation are left out, so it may be off by a few powers of ten. It's for a defect that is already there.", "at_100_C": {"easiest direction": {"r²SCAN": -23.2, "PBEsol": -17.2, "RPBE": -17.0, "spread": 6.2}, "perfect crystal": {"r²SCAN": -7.6, "PBEsol": -6.2, "RPBE": -5.6, "spread": 2.0}}, "at_400_C": {"easiest direction": {"r²SCAN": -6.8, "PBEsol": -3.5, "RPBE": -3.4, "spread": 3.4}, "perfect crystal": {"r²SCAN": 1.8, "PBEsol": 2.6, "RPBE": 2.9, "spread": 1.1}}}}, "structures": {"of": "Cl in place of Si, with one Si vacancy, at the boundary, relaxed in r²SCAN", "cell_A": [[9.3072, 3.9741, 0.0], [-2.8638, 7.9482, 0.0], [0.0, 0.0, 25.7905]], "boundary_at_z_A": 12.9, "symbols": "Mo Mo Mo Mo Mo Mo Mo Mo Mo Si Si Si Si Si Si Si Si Si Si Si Si Si Si Si Si Si Si Mo Mo Mo Mo Mo Mo Mo Mo Mo Mo Mo Mo Mo Mo Mo Mo Mo Mo Mo Mo Mo Mo Mo Mo Mo Mo Mo Mo Mo Mo Mo Mo Mo Mo Mo Mo Mo Mo Mo Mo Mo Mo Mo Mo Mo Si Si Si Si Si Si Si Si Si Si Si Si Si Si Si Si Si Si Si Si Si Si Si Si Si Si Si Si Si Si Si Si Si Si Si Si Si Si Si Si Si Si Si Si Si Si Si Si Si Si Si Si Si Si Si Si Si Si Si Si Si Si Si Si Si Si Si Si Si Si Si Si Si Si Si Si Si Si Si Si Si Si Si Si Si Si Si Si Cl", "lowest_form_A": [[2.23, -1.09, 0.0], [6.46, -0.9, 1.56], [6.46, -0.9, 24.23], [4.38, 2.89, 0.0], [8.61, 3.08, 1.56], [8.61, 3.08, 24.23], [6.52, 6.86, 0.0], [10.75, 7.05, 1.56], [10.75, 7.05, 24.23], [2.42, 1.41, 0.0], [4.62, 0.12, 0.0], [4.27, -2.28, 1.23], [1.44, 0.48, 1.99], [1.44, 0.48, 23.8], [4.27, -2.28, 24.56], [4.56, 5.38, 0.0], [6.77, 4.1, 0.0], [6.42, 1.69, 1.23], [3.59, 4.45, 1.99], [3.59, 4.45, 23.8], [6.42, 1.69, 24.56], [6.71, 9.36, 0.0], [8.92, 8.07, 0.0], [8.56, 5.66, 1.23], [5.74, 8.43, 1.99], [5.74, 8.43, 23.8], [8.56, 5.66, 24.56], [3.57, -0.65, 2.94], [0.71, -0.39, 4.33], [5.0, -0.13, 5.74], [2.13, 0.12, 7.15], [6.43, 0.38, 8.54], [3.58, 0.65, 9.91], [0.65, 0.97, 11.32], [5.0, 1.12, 12.9], [0.71, 0.88, 14.46], [3.62, 0.64, 15.88], [6.46, 0.38, 17.23], [2.16, 0.12, 18.65], [5.03, -0.13, 20.04], [0.73, -0.4, 21.46], [3.58, -0.65, 22.85], [5.72, 3.32, 2.94], [2.86, 3.58, 4.33], [7.15, 3.84, 5.74], [4.29, 4.1, 7.13], [8.58, 4.37, 8.54], [5.73, 4.61, 9.94], [2.86, 4.83, 11.33], [7.06, 5.07, 12.9], [2.9, 4.84, 14.45], [5.76, 4.63, 15.86], [8.62, 4.37, 17.22], [4.31, 4.1, 18.65], [7.18, 3.84, 20.04], [2.88, 3.58, 21.46], [5.73, 3.32, 22.85], [7.86, 7.3, 2.94], [5.01, 7.55, 4.32], [9.3, 7.82, 5.75], [6.43, 8.08, 7.13], [10.74, 8.35, 8.55], [7.87, 8.57, 9.95], [4.92, 8.8, 11.29], [9.3, 9.0, 12.92], [4.99, 8.82, 14.45], [7.92, 8.59, 15.87], [10.76, 8.33, 17.23], [6.46, 8.07, 18.65], [9.32, 7.82, 20.04], [5.02, 7.55, 21.46], [7.87, 7.3, 22.85], [3.61, 1.92, 2.45], [5.7, 0.74, 3.42], [5.73, -1.79, 3.85], [2.85, 1.02, 4.84], [2.86, -1.52, 5.26], [5.0, -2.7, 6.22], [2.14, 2.71, 6.69], [4.28, 1.52, 7.64], [4.29, -1.02, 8.08], [1.41, 1.79, 9.04], [1.41, -0.76, 9.53], [3.52, -1.93, 10.48], [5.71, -0.48, 10.91], [2.92, 2.24, 11.67], [4.75, -1.4, 12.88], [2.94, 2.22, 14.11], [5.72, -0.49, 14.86], [3.6, -1.92, 15.3], [1.5, -0.75, 16.3], [1.45, 1.79, 16.74], [4.32, -1.03, 17.72], [4.31, 1.52, 18.15], [2.17, 2.7, 19.1], [5.03, -2.71, 19.57], [2.88, -1.53, 20.54], [2.87, 1.01, 20.96], [5.74, -1.79, 21.94], [5.71, 0.74, 22.36], [3.62, 1.92, 23.34], [5.76, 5.89, 2.45], [7.85, 4.72, 3.43], [7.88, 2.18, 3.85], [5.0, 4.99, 4.83], [5.01, 2.45, 5.25], [7.15, 1.27, 6.22], [4.29, 6.68, 6.68], [6.43, 5.5, 7.64], [6.45, 2.95, 8.07], [3.56, 5.76, 9.05], [3.59, 3.22, 9.47], [5.67, 2.06, 10.43], [7.9, 3.48, 10.88], [5.02, 6.25, 11.65], [6.92, 2.56, 12.86], [4.7, 3.8, 12.84], [5.08, 6.25, 14.11], [7.85, 3.5, 14.87], [5.71, 2.04, 15.32], [3.63, 3.22, 16.3], [3.6, 5.76, 16.73], [6.46, 2.95, 17.71], [6.46, 5.5, 18.14], [4.31, 6.68, 19.1], [7.17, 1.26, 19.57], [5.03, 2.45, 20.53], [5.02, 4.99, 20.96], [7.89, 2.18, 21.94], [7.86, 4.71, 22.36], [5.77, 5.89, 23.34], [7.91, 9.87, 2.45], [10.0, 8.69, 3.43], [10.03, 6.16, 3.85], [7.15, 8.97, 4.84], [7.16, 6.43, 5.26], [9.3, 5.25, 6.22], [6.43, 10.65, 6.7], [8.57, 9.47, 7.65], [8.57, 6.95, 8.12], [5.74, 9.74, 9.1], [5.73, 7.2, 9.46], [7.83, 6.03, 10.45], [10.03, 7.46, 10.9], [8.99, 6.58, 12.92], [6.92, 7.95, 12.54], [7.01, 10.08, 14.22], [10.08, 7.46, 14.88], [7.86, 6.03, 15.32], [5.77, 7.2, 16.3], [5.73, 9.73, 16.75], [8.62, 6.92, 17.72], [8.61, 9.47, 18.14], [6.46, 10.65, 19.1], [9.32, 5.24, 19.57], [7.18, 6.42, 20.53], [7.16, 8.96, 20.96], [10.04, 6.16, 21.94], [10.01, 8.69, 22.36], [7.92, 9.87, 23.34], [1.68, -0.66, 12.74]], "top_of_the_easiest_route_A": [[2.23, -1.09, 0.0], [6.46, -0.9, 1.56], [6.46, -0.9, 24.23], [4.38, 2.89, 0.0], [8.61, 3.08, 1.56], [8.61, 3.08, 24.23], [6.52, 6.86, 0.0], [10.75, 7.05, 1.56], [10.75, 7.05, 24.23], [2.42, 1.41, 0.0], [4.62, 0.12, 0.0], [4.27, -2.28, 1.23], [1.44, 0.48, 1.99], [1.44, 0.48, 23.8], [4.27, -2.28, 24.56], [4.56, 5.38, 0.0], [6.77, 4.1, 0.0], [6.42, 1.69, 1.23], [3.59, 4.45, 1.99], [3.59, 4.45, 23.8], [6.42, 1.69, 24.56], [6.71, 9.36, 0.0], [8.92, 8.07, 0.0], [8.56, 5.66, 1.23], [5.74, 8.43, 1.99], [5.74, 8.43, 23.8], [8.56, 5.66, 24.56], [3.58, -0.65, 2.94], [0.73, -0.39, 4.32], [5.04, -0.13, 5.73], [2.18, 0.13, 7.13], [6.47, 0.38, 8.54], [3.65, 0.67, 9.9], [0.9, 0.9, 11.38], [4.92, 1.03, 12.93], [0.69, 0.89, 14.45], [3.58, 0.66, 15.89], [6.42, 0.39, 17.25], [2.12, 0.12, 18.65], [5.0, -0.13, 20.05], [0.71, -0.4, 21.46], [3.57, -0.65, 22.85], [5.73, 3.32, 2.93], [2.88, 3.58, 4.32], [7.18, 3.84, 5.74], [4.32, 4.1, 7.11], [8.66, 4.34, 8.51], [5.68, 4.61, 9.89], [2.89, 4.83, 11.32], [6.97, 5.08, 13.04], [2.85, 4.83, 14.49], [5.7, 4.62, 15.88], [8.57, 4.36, 17.22], [4.28, 4.1, 18.67], [7.15, 3.84, 20.04], [2.86, 3.58, 21.47], [5.72, 3.32, 22.85], [7.88, 7.3, 2.94], [5.03, 7.55, 4.32], [9.33, 7.82, 5.75], [6.47, 8.08, 7.14], [10.77, 8.34, 8.56], [7.91, 8.67, 9.99], [4.97, 8.71, 11.34], [9.24, 9.03, 12.91], [4.91, 8.82, 14.46], [7.85, 8.6, 15.83], [10.71, 8.33, 17.24], [6.43, 8.08, 18.65], [9.3, 7.82, 20.04], [5.01, 7.55, 21.47], [7.86, 7.3, 22.85], [3.62, 1.92, 2.45], [5.72, 0.74, 3.42], [5.75, -1.79, 3.85], [2.87, 1.02, 4.83], [2.89, -1.53, 5.26], [5.03, -2.71, 6.21], [2.17, 2.7, 6.68], [4.33, 1.52, 7.62], [4.33, -1.02, 8.06], [1.45, 1.79, 9.04], [1.51, -0.76, 9.5], [3.6, -1.92, 10.44], [5.72, -0.51, 10.88], [3.02, 2.34, 11.64], [4.87, -1.48, 12.89], [2.87, 2.31, 14.15], [5.66, -0.49, 14.92], [3.55, -1.94, 15.35], [1.43, -0.75, 16.27], [1.4, 1.79, 16.74], [4.28, -1.02, 17.73], [4.28, 1.52, 18.16], [2.13, 2.7, 19.11], [4.99, -2.71, 19.58], [2.86, -1.53, 20.53], [2.85, 1.01, 20.96], [5.73, -1.79, 21.94], [5.7, 0.74, 22.37], [3.61, 1.92, 23.34], [5.77, 5.89, 2.45], [7.87, 4.72, 3.43], [7.9, 2.18, 3.85], [5.03, 4.99, 4.82], [5.04, 2.45, 5.25], [7.18, 1.27, 6.22], [4.33, 6.68, 6.68], [6.48, 5.5, 7.65], [6.5, 2.96, 8.07], [3.61, 5.77, 9.03], [3.64, 3.22, 9.44], [5.8, 2.06, 10.39], [9.71, 2.34, 11.59], [5.08, 6.22, 11.64], [6.93, 2.61, 12.64], [4.69, 3.81, 12.98], [4.98, 6.25, 14.16], [7.8, 3.47, 14.85], [5.67, 2.06, 15.32], [3.59, 3.22, 16.35], [3.55, 5.76, 16.76], [6.43, 2.95, 17.72], [6.42, 5.5, 18.16], [4.28, 6.68, 19.11], [7.14, 1.26, 19.58], [5.01, 2.45, 20.54], [5.0, 4.99, 20.97], [7.88, 2.18, 21.94], [7.85, 4.71, 22.36], [5.76, 5.89, 23.35], [7.92, 9.87, 2.45], [10.01, 8.69, 3.44], [10.04, 6.16, 3.85], [7.17, 8.96, 4.84], [7.19, 6.42, 5.26], [9.32, 5.26, 6.24], [6.47, 10.64, 6.7], [8.6, 9.47, 7.66], [8.58, 6.92, 8.18], [5.71, 9.75, 9.1], [5.86, 7.17, 9.48], [7.89, 4.79, 10.79], [10.04, 7.46, 10.87], [8.94, 6.55, 12.76], [6.79, 7.79, 12.92], [7.01, 10.15, 14.06], [9.97, 7.46, 14.83], [7.83, 6.02, 15.34], [5.72, 7.21, 16.32], [5.69, 9.74, 16.73], [8.57, 6.93, 17.71], [8.56, 9.47, 18.14], [6.43, 10.65, 19.1], [9.29, 5.24, 19.57], [7.16, 6.42, 20.54], [7.14, 8.96, 20.96], [10.02, 6.16, 21.94], [9.99, 8.69, 22.36], [7.91, 9.87, 23.34], [2.42, -0.23, 12.93]]}, "run_times": ["search for forms and paths on the learned potential PET-MAD (161 atoms): 2,435 s on 16 vCPUs (Intel Xeon).", "r²SCAN relaxations of forms, paths and saddles in the DFT code, 45 runs (80 to 161 atoms): 94 to 1,336 s each on 8 vCPUs (AMD EPYC, AMD EPYC 9755, Intel Xeon).", "search for forms and paths on the learned potential PET-MAD, 18 runs (80 to 161 atoms): 3 to 1,163 s each on 8 vCPUs (AMD EPYC, Intel Xeon).", "r²SCAN single point, with a search for lower electronic states, in the DFT code, 9 runs (161 to 432 atoms): 31 to 69 s each on one H100.", "PBEsol stresses of the perfect crystal, for its lattice, in the DFT code (3 atoms): 20 s on 16 vCPUs (AMD EPYC).", "PBEsol single point, with a search for lower electronic states, in the DFT code, 6 runs (161 to 432 atoms): 20 to 34 s each on one H100.", "RPBE stresses of the perfect crystal, for its lattice, in the DFT code (3 atoms): 19 s on 16 vCPUs (AMD EPYC).", "RPBE single point, with a search for lower electronic states, in the DFT code, 6 runs (161 to 432 atoms): 18 to 35 s each on one H100.", "r²SCAN single point, with a search for lower electronic states, in the DFT code (162 atoms): 27 s on one H200.", "r²SCAN single point, with a search for lower electronic states, in the DFT code, 7 runs (80 to 81 atoms): 231 to 427 s each on 8 vCPUs (AMD EPYC, AMD EPYC 9755).", "PBEsol single point, with a search for lower electronic states, in the DFT code, 4 runs (80 to 81 atoms): 130 to 169 s each on 8 vCPUs (AMD EPYC, AMD EPYC 9755, Intel Xeon).", "RPBE single point, with a search for lower electronic states, in the DFT code, 4 runs (80 to 81 atoms): 136 to 194 s each on 8 vCPUs (AMD EPYC, AMD EPYC 9755).", "r²SCAN relaxation (80 atoms): 69 s on 8 vCPUs (AMD EPYC).", "rev-vdW-DF2 stresses of the perfect crystal, for its lattice, in the DFT code (3 atoms): 36 s on 16 vCPUs (Intel Xeon).", "rev-vdW-DF2 single point, with a search for lower electronic states, in the DFT code, 2 runs (80 to 81 atoms): 119 to 162 s each on 8 vCPUs (AMD EPYC).", "r²SCAN relaxation (431 atoms): 20 s on one H100.", "rev-vdW-DF2 single point, with a search for lower electronic states, in the DFT code, 2 runs (431 to 432 atoms): 26 to 34 s each on one H100."]}